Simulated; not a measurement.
{"material": "Pmmn CuTe(001) on P6₃mc CdSe(11-20)", "family": "metals on semiconductors and insulators", "design": {"substrate": "CdSe", "film": "CuTe", "fit": 1}, "method": "One abrupt interface between two stoichiometric slabs in vacuum, at 0 K, with the film strained to the substrate. Indices are on the axes of each space group's standard setting. Each crystal was relaxed beforehand in r²SCAN+rVV10 in VASP. The learned potential PET-MAD ranked its faces and endings, and with D3 chose the arrangement, and but for magnetic metals and some other magnets set the film's thinning and inner displacements and each slab's far face, which DFT holds as they are. r²SCAN+rVV10 in our DFT code (PAW, 480 eV, dipole correction) relaxed up to 6 Å on each side of the interface, and the same atoms of each slab alone, for up to three pairs of endings. The values are those of the pair with the highest work of separation less the cost of its two cuts, which is the potential's less what the bare slabs gain in DFT. Band edges are those of the unstrained bulk crystals in HSE06, plus any spin–orbit shift from r²SCAN in VASP, lined up by the atoms' potentials in each slab's middle, and followed to the interface along any field there.", "check_against_measurements": {"summary": "The barriers were compared with published measurements on 249 pairs, whatever face was measured and with a pair's two barriers related by its measured gap, and were 0.45 eV off for electrons and 0.53 for holes (root mean square), with the largest misses on wide gaps. Their differences between two substrates under one metal beat predicting none, though for electrons only narrowly without the gaps of over 5 eV, but those between two metals on one substrate didn't: they were 0.44 eV off against 0.38, though 70% of those measured at 0.2 eV or more had the right sign. The works were compared with those of 62 pairs, mostly from liquid drops on ceramics or glass and then raised by 28% (the median by which the solid metals' calculated surface energies exceed their liquids' measured surface tensions), and were 0.76 J/m² too high on average, most of all on nitrides, SiC and diamond, and their differences were worse than predicting none (1.04 against 0.54 J/m²). The dipole is unchecked. Where two metals' barriers were calculated to differ by 0.65 eV or more, the measured difference was typically a third of that, so a ranking of metals is the calculation's, and may not hold in real contacts. The 25 electron barriers that were calculated at 0.6 eV or less, with 1.5 eV or more for holes, were 0.5 eV too low on average. About a fifth of the library was added after this comparison: most of its magnets, ordered alloys and semimetals, every crystal of over 24 atoms, and those with Pr, Nd or a noble gas. Eleven electron barriers with those metals, seven of them Cr's, were then 0.77 eV off, or 0.43 without Cr on BN, which was 2.2 eV too low. Three more were stopped unfinished.", "properties": {"electron barrier": {"bar": "missed, with an error in a change of substrate of 0.63 eV, against a bar of 0.40 and 1.31 for predicting no change", "least_change_taken_as_resolved": "0.65 eV"}, "hole barrier": {"bar": "missed, with an error in a change of substrate of 0.80 eV, against a bar of 0.40 and 1.71 for predicting no change", "least_change_taken_as_resolved": "0.8 eV"}}, "failed": {"a barrier's change between two metals on one substrate": "an error of 0.44 eV, against a bar of 0.40 and 0.38 for predicting no change", "work of separation": "an error in a change of 1.04 J/m², against a bar of 0.45 and 0.54 for predicting no change"}}, "warnings": ["Nothing tests how far the two crystals would react in time, or whether this interface could be grown. Other faces, endings or oxygen contents can give very different values."], "caution": "Some of these results are doubtful; see the notes after them.", "substrate": {"formula": "CdSe", "space_group": "P6_3mc", "lattice_lengths_A": [4.328, 4.328, 7.049], "face": "(11-20)", "cells_in_the_ending": 1, "outer_planes_before_relaxing": "Cd₂Se₂, Cd₂Se₂ at 2.2 Å", "on_the_relaxed_bare_face": "each element's outermost atom lies at a depth of 0.0 Å for Se and 0.7 Å for Cd", "hse06_gap_eV": 1.46, "r2scan_rvv10_gap_without_spin_orbit_coupling_eV": 1.08, "spin_orbit_coupling_included": true, "bare_ionisation_energy_eV": 6.15, "bare_electron_affinity_eV": 4.69}, "film": {"formula": "CuTe", "space_group": "Pmmn", "lattice_lengths_A": [3.195, 3.984, 7.101], "face": "(001)", "cells_in_the_ending": 1, "outer_planes_before_relaxing": "Te, Cu at 1.7 Å, Cu at 2.2 Å", "on_the_relaxed_bare_face": "each element's outermost atom lies at a depth of 0.0 Å for Te and 1.6 Å for Cu", "note": "The lattice lengths are the unstrained crystal's, and the bare levels the strained film's.", "bare_work_function_eV": 4.8}, "fit": "12 cells of CuTe(001) on 3 of CdSe(11-20), with [3-10] along [1-101], in 158.5 Å² and 228 atoms; the film is strained by +4.7% and −0.9% in the plane and −2.3% along its normal", "values": {"electron_barrier_eV": 0.34, "hole_barrier_eV": 1.12, "work_of_separation_J_per_m2": 0.22, "shortest_distance_across_A": 3.57, "interface_dipole_eV": -0.24}, "standard_errors": {}, "definitions": {"electron_barrier_eV": "The substrate's conduction edge less the Fermi level.", "hole_barrier_eV": "The Fermi level less the substrate's valence edge.", "work_of_separation_J_per_m2": "The energy to part the interface into two relaxed slabs, with the film still strained.", "shortest_distance_across_A": "The shortest distance between an atom of the substrate and one of the film.", "interface_dipole_eV": "How far joining raises the film's levels against the substrate's, from where a common vacuum level puts them."}, "search": ["the learned potential PET-MAD, with D3's dispersion, relaxed 32 placings, and has a work of separation of 0.22 J/m² for this one", "CdSe ends, before relaxing and in one cell of its face, in Cd₂Se₂, Cd₂Se₂ at 2.2 Å", "CuTe ends, before relaxing and in one cell of its face, in Te, Cu at 1.7 Å, Cu at 2.2 Å"], "other_endings": [], "bonding": "shortest distance across 3.57 Å (Te–Se, the film's atom first); contacts within 1.17 times their covalent radii and 0.7 Å of both atoms' shortest: none", "structure": {"cell_A": [[7.049, 7.497, 0.0], [-14.097, 7.497, 0.0], [0.0, 0.0, 50.4]], "symbols": "Cd Cd Se Se Cd Cd Se Se Cd Cd Se Se Cd Cd Se Se Cd Cd Se Se Cd Cd Se Se Cd Cd Se Se Cd Cd Se Se Cd Cd Se Se Cd Cd Se Se Cd Cd Se Se Cd Cd Se Se Cd Cd Se Se Cd Cd Se Se Cd Cd Se Se Cd Cd Se Se Cd Cd Se Se Cd Cd Se Se Cd Cd Se Se Cd Cd Se Se Cd Cd Se Se Cd Cd Se Se Cd Cd Se Se Cd Cd Se Se Cd Cd Se Se Cd Cd Se Se Cd Cd Se Se Cd Cd Se Se Cd Cd Se Se Cd Cd Se Se Cd Cd Se Se Cd Cd Se Se Cd Cd Se Se Te Cu Cu Te Te Cu Cu Te Te Cu Cu Te Te Cu Cu Te Te Cu Cu Te Te Cu Cu Te Te Cu Cu Te Te Cu Cu Te Te Cu Cu Te Te Cu Cu Te Te Cu Cu Te Te Cu Cu Te Te Cu Cu Te Te Cu Cu Te Te Cu Cu Te Te Cu Cu Te Te Cu Cu Te Te Cu Cu Te Te Cu Cu Te Te Cu Cu Te Te Cu Cu Te Te Cu Cu Te Te Cu Cu Te Te Cu Cu Te", "substrate_atoms": 132, "positions_from_the_learned_potential_A": [[-7.43, 4.56, 8.09], [-3.91, 10.42, 8.09], [-2.79, 12.63, 7.39], [-6.31, 9.86, 7.39], [-0.02, 8.74, 9.63], [-10.6, 6.25, 9.63], [-2.7, 8.77, 9.73], [-6.23, 13.71, 9.73], [-7.08, 4.98, 11.91], [-3.56, 10.01, 11.91], [-2.69, 12.51, 11.84], [-6.21, 9.98, 11.84], [-0.0, 8.75, 14.03], [-10.57, 6.25, 14.03], [-2.65, 8.75, 14.03], [-6.18, 13.74, 14.03], [-7.05, 5.0, 16.19], [-3.53, 10.0, 16.19], [-2.65, 12.5, 16.19], [-6.18, 10.0, 16.19], [-0.0, 8.75, 18.36], [-10.57, 6.25, 18.36], [-2.65, 8.75, 18.36], [-6.18, 13.74, 18.36], [-7.05, 5.0, 20.52], [-3.53, 10.0, 20.52], [-2.65, 12.5, 20.52], [-6.18, 10.0, 20.52], [-0.0, 8.75, 22.68], [-10.57, 6.25, 22.68], [-2.65, 8.75, 22.68], [-6.18, 13.74, 22.68], [-7.06, 5.0, 24.83], [-3.52, 10.0, 24.84], [-2.67, 12.51, 24.88], [-6.18, 9.97, 24.86], [-0.05, 8.75, 27.1], [-10.55, 6.23, 27.11], [-2.72, 8.77, 27.05], [-6.18, 13.73, 26.97], [-7.37, 4.56, 28.72], [-3.87, 10.43, 28.75], [-2.74, 12.65, 29.37], [-6.34, 9.94, 29.29], [-7.43, 12.06, 8.09], [-10.96, 10.42, 8.09], [4.26, 5.13, 7.39], [0.74, 2.36, 7.39], [-7.07, 8.74, 9.63], [3.5, 6.25, 9.63], [-9.75, 8.77, 9.73], [0.82, 6.22, 9.73], [-7.08, 12.48, 11.91], [-10.6, 10.01, 11.91], [4.36, 5.01, 11.84], [0.84, 2.48, 11.84], [-7.05, 8.75, 14.03], [3.52, 6.25, 14.03], [-9.7, 8.75, 14.03], [0.87, 6.25, 14.03], [-7.05, 12.5, 16.19], [-10.57, 10.0, 16.19], [4.39, 5.0, 16.19], [0.87, 2.5, 16.19], [-7.05, 8.75, 18.36], [3.52, 6.25, 18.36], [-9.7, 8.75, 18.36], [0.87, 6.25, 18.36], [-7.05, 12.5, 20.52], [-10.57, 10.0, 20.52], [4.39, 5.0, 20.52], [0.87, 2.5, 20.52], [-7.05, 8.75, 22.68], [3.52, 6.25, 22.68], [-9.7, 8.75, 22.68], [0.87, 6.25, 22.68], [-7.05, 12.47, 24.81], [-10.59, 9.99, 24.82], [4.39, 4.99, 24.84], [0.86, 2.51, 24.84], [-7.05, 8.76, 27.07], [3.47, 6.26, 26.99], [-9.72, 8.76, 26.99], [0.81, 6.23, 26.98], [-7.43, 12.18, 28.66], [-10.86, 10.44, 28.63], [4.24, 5.22, 29.26], [0.82, 2.32, 29.23], [-0.38, 4.56, 8.09], [-3.91, 2.93, 8.09], [-2.79, 5.13, 7.39], [0.74, 9.86, 7.39], [-0.02, 1.24, 9.63], [-3.55, 6.25, 9.63], [4.35, 8.77, 9.73], [-6.23, 6.22, 9.73], [-0.03, 4.98, 11.91], [-3.56, 2.51, 11.91], [-2.69, 5.01, 11.84], [0.84, 9.98, 11.84], [-0.0, 1.25, 14.03], [-3.53, 6.25, 14.03], [4.39, 8.75, 14.03], [-6.18, 6.25, 14.03], [-0.0, 5.0, 16.19], [-3.53, 2.5, 16.19], [-2.65, 5.0, 16.19], [0.87, 10.0, 16.19], [-0.0, 1.25, 18.36], [-3.53, 6.25, 18.36], [4.39, 8.75, 18.36], [-6.18, 6.25, 18.36], [-0.0, 5.0, 20.52], [-3.53, 2.5, 20.52], [-2.65, 5.0, 20.52], [0.87, 10.0, 20.52], [-0.0, 1.25, 22.68], [-3.53, 6.25, 22.68], [4.39, 8.75, 22.68], [-6.18, 6.25, 22.68], [-0.04, 5.0, 24.8], [-3.57, 2.51, 24.8], [-2.7, 5.01, 24.86], [0.82, 9.98, 24.89], [0.0, 1.23, 27.0], [-3.55, 6.24, 27.07], [4.38, 8.75, 26.95], [-6.22, 6.23, 27.03], [-0.32, 4.53, 28.62], [-3.87, 2.82, 28.67], [-2.75, 5.06, 29.26], [0.76, 9.81, 29.35], [0.29, 4.82, 43.01], [-0.59, 6.7, 41.41], [1.77, 5.45, 40.84], [0.87, 7.32, 39.25], [0.31, 4.82, 36.27], [-0.55, 6.71, 34.69], [1.76, 5.45, 34.09], [0.86, 7.29, 32.46], [-2.65, 3.57, 43.01], [-3.53, 5.45, 41.41], [-1.17, 4.2, 40.84], [-2.06, 6.07, 39.25], [-2.68, 3.57, 36.26], [-3.58, 5.43, 34.66], [-1.18, 4.21, 34.15], [-2.02, 6.1, 32.56], [-4.41, 7.32, 43.01], [-5.29, 9.2, 41.41], [-2.93, 7.95, 40.84], [-3.83, 9.82, 39.25], [-4.41, 7.32, 36.27], [-5.27, 9.19, 34.66], [-2.95, 7.95, 34.12], [-3.8, 9.8, 32.47], [3.23, 6.07, 43.01], [2.35, 7.95, 41.41], [4.7, 6.7, 40.84], [3.81, 8.57, 39.25], [3.23, 6.08, 36.23], [2.35, 7.94, 34.62], [4.69, 6.69, 34.06], [3.83, 8.57, 32.44], [1.46, 9.82, 43.01], [-6.46, 4.2, 41.41], [-4.11, 2.96, 40.84], [-5.0, 4.82, 39.25], [1.47, 9.8, 36.23], [-6.43, 4.21, 34.66], [-4.12, 2.93, 34.05], [-5.02, 4.83, 32.47], [-7.35, 6.07, 43.01], [-8.23, 7.95, 41.41], [-5.87, 6.7, 40.84], [-6.76, 8.57, 39.25], [-7.36, 6.05, 36.26], [-8.25, 7.93, 34.69], [-5.87, 6.69, 34.13], [-6.79, 8.52, 32.53], [-9.11, 9.82, 43.01], [-9.99, 11.69, 41.41], [-7.63, 10.45, 40.84], [-8.52, 12.32, 39.25], [-9.12, 9.82, 36.26], [-10.02, 11.67, 34.66], [-7.61, 10.42, 34.13], [-8.48, 12.29, 32.53], [-1.47, 8.57, 43.01], [-2.35, 10.44, 41.41], [0.0, 9.2, 40.84], [-0.89, 11.07, 39.25], [-1.46, 8.59, 36.25], [-2.37, 10.44, 34.65], [0.02, 9.2, 34.06], [-0.89, 11.08, 32.51], [-3.24, 12.32, 43.01], [-11.16, 6.7, 41.41], [-8.81, 5.45, 40.84], [-9.7, 7.32, 39.25], [-3.25, 12.32, 36.23], [-11.18, 6.69, 34.63], [-8.83, 5.45, 34.08], [-9.68, 7.35, 32.48], [-12.05, 8.57, 43.01], [1.17, 2.95, 41.41], [-10.57, 9.2, 40.84], [2.64, 3.57, 39.25], [-12.05, 8.56, 36.25], [1.19, 2.95, 34.67], [-10.58, 9.18, 34.1], [2.64, 3.56, 32.5], [-6.17, 11.07, 43.01], [-7.05, 12.94, 41.41], [-4.69, 11.7, 40.84], [-5.59, 13.57, 39.25], [-6.14, 11.07, 36.25], [-7.01, 12.94, 34.66], [-4.71, 11.69, 34.05], [-5.6, 13.57, 32.44], [6.16, 7.32, 43.01], [-1.76, 1.7, 41.41], [-13.51, 7.95, 40.84], [-0.3, 2.33, 39.25], [6.16, 7.31, 36.24], [-1.81, 1.69, 34.66], [-13.51, 7.94, 34.08], [-0.34, 2.34, 32.54]], "relaxed_positions_A": [[-7.43, 4.56, 8.09], [-3.91, 10.42, 8.09], [-2.79, 12.63, 7.39], [-6.31, 9.86, 7.39], [-0.02, 8.74, 9.63], [-10.6, 6.25, 9.63], [-2.7, 8.77, 9.73], [-6.23, 13.71, 9.73], [-7.08, 4.98, 11.91], [-3.56, 10.01, 11.91], [-2.69, 12.51, 11.84], [-6.21, 9.98, 11.84], [-0.0, 8.75, 14.03], [-10.57, 6.25, 14.03], [-2.65, 8.75, 14.03], [-6.18, 13.74, 14.03], [-7.05, 5.0, 16.19], [-3.53, 10.0, 16.19], [-2.65, 12.5, 16.19], [-6.18, 10.0, 16.19], [-0.0, 8.75, 18.36], [-10.57, 6.25, 18.36], [-2.65, 8.75, 18.36], [-6.18, 13.74, 18.36], [-7.05, 5.0, 20.52], [-3.53, 10.0, 20.52], [-2.65, 12.5, 20.52], [-6.18, 10.0, 20.52], [-0.0, 8.75, 22.68], [-10.57, 6.25, 22.68], [-2.65, 8.75, 22.68], [-6.18, 13.74, 22.68], [-7.07, 5.0, 24.83], [-3.52, 10.0, 24.84], [-2.67, 12.51, 24.87], [-6.17, 9.97, 24.85], [-0.04, 8.75, 27.08], [-10.55, 6.23, 27.1], [-2.71, 8.77, 27.05], [-6.17, 13.73, 26.96], [-7.35, 4.56, 28.72], [-3.86, 10.43, 28.75], [-2.73, 12.65, 29.36], [-6.33, 9.96, 29.27], [-7.43, 12.06, 8.09], [-10.96, 10.42, 8.09], [4.26, 5.13, 7.39], [0.74, 2.36, 7.39], [-7.07, 8.74, 9.63], [3.5, 6.25, 9.63], [-9.75, 8.77, 9.73], [0.82, 6.22, 9.73], [-7.08, 12.48, 11.91], [-10.6, 10.01, 11.91], [4.36, 5.01, 11.84], [0.84, 2.48, 11.84], [-7.05, 8.75, 14.03], [3.52, 6.25, 14.03], [-9.7, 8.75, 14.03], [0.87, 6.25, 14.03], [-7.05, 12.5, 16.19], [-10.57, 10.0, 16.19], [4.39, 5.0, 16.19], [0.87, 2.5, 16.19], [-7.05, 8.75, 18.36], [3.52, 6.25, 18.36], [-9.7, 8.75, 18.36], [0.87, 6.25, 18.36], [-7.05, 12.5, 20.52], [-10.57, 10.0, 20.52], [4.39, 5.0, 20.52], [0.87, 2.5, 20.52], [-7.05, 8.75, 22.68], [3.52, 6.25, 22.68], [-9.7, 8.75, 22.68], [0.87, 6.25, 22.68], [-7.04, 12.46, 24.81], [-10.59, 9.99, 24.82], [4.4, 4.99, 24.83], [0.86, 2.52, 24.82], [-7.04, 8.76, 27.06], [3.47, 6.26, 26.97], [-9.7, 8.76, 26.98], [0.81, 6.24, 26.97], [-7.43, 12.19, 28.66], [-10.85, 10.45, 28.61], [4.23, 5.24, 29.24], [0.84, 2.31, 29.19], [-0.38, 4.56, 8.09], [-3.91, 2.93, 8.09], [-2.79, 5.13, 7.39], [0.74, 9.86, 7.39], [-0.02, 1.24, 9.63], [-3.55, 6.25, 9.63], [4.35, 8.77, 9.73], [-6.23, 6.22, 9.73], [-0.03, 4.98, 11.91], [-3.56, 2.51, 11.91], [-2.69, 5.01, 11.84], [0.84, 9.98, 11.84], [-0.0, 1.25, 14.03], [-3.53, 6.25, 14.03], [4.39, 8.75, 14.03], [-6.18, 6.25, 14.03], [-0.0, 5.0, 16.19], [-3.53, 2.5, 16.19], [-2.65, 5.0, 16.19], [0.87, 10.0, 16.19], [-0.0, 1.25, 18.36], [-3.53, 6.25, 18.36], [4.39, 8.75, 18.36], [-6.18, 6.25, 18.36], [-0.0, 5.0, 20.52], [-3.53, 2.5, 20.52], [-2.65, 5.0, 20.52], [0.87, 10.0, 20.52], [-0.0, 1.25, 22.68], [-3.53, 6.25, 22.68], [4.39, 8.75, 22.68], [-6.18, 6.25, 22.68], [-0.05, 5.0, 24.8], [-3.57, 2.51, 24.8], [-2.69, 5.01, 24.85], [0.82, 9.98, 24.88], [0.0, 1.23, 26.98], [-3.55, 6.24, 27.06], [4.38, 8.75, 26.94], [-6.22, 6.23, 27.03], [-0.31, 4.53, 28.61], [-3.86, 2.82, 28.66], [-2.74, 5.05, 29.24], [0.77, 9.8, 29.34], [0.29, 4.81, 43.19], [-0.59, 6.68, 41.59], [1.77, 5.44, 41.03], [0.87, 7.31, 39.44], [0.3, 4.82, 36.29], [-0.53, 6.72, 34.7], [1.77, 5.46, 34.09], [0.86, 7.29, 32.47], [-2.65, 3.56, 43.19], [-3.53, 5.43, 41.59], [-1.17, 4.19, 41.03], [-2.07, 6.06, 39.44], [-2.67, 3.57, 36.28], [-3.6, 5.42, 34.69], [-1.19, 4.21, 34.17], [-2.03, 6.09, 32.58], [-4.41, 7.31, 43.19], [-5.29, 9.18, 41.59], [-2.93, 7.94, 41.03], [-3.83, 9.81, 39.44], [-4.41, 7.32, 36.29], [-5.27, 9.19, 34.68], [-2.96, 7.94, 34.14], [-3.79, 9.79, 32.49], [3.22, 6.06, 43.19], [2.34, 7.93, 41.59], [4.7, 6.69, 41.03], [3.81, 8.56, 39.44], [3.24, 6.08, 36.26], [2.35, 7.94, 34.64], [4.68, 6.68, 34.07], [3.82, 8.57, 32.45], [1.46, 9.81, 43.19], [-6.47, 4.19, 41.59], [-4.11, 2.94, 41.03], [-5.0, 4.81, 39.44], [1.46, 9.8, 36.25], [-6.42, 4.21, 34.67], [-4.14, 2.93, 34.06], [-5.02, 4.84, 32.49], [-7.35, 6.06, 43.19], [-8.23, 7.93, 41.59], [-5.87, 6.69, 41.03], [-6.76, 8.56, 39.44], [-7.38, 6.04, 36.28], [-8.26, 7.93, 34.71], [-5.87, 6.69, 34.15], [-6.79, 8.52, 32.55], [-9.11, 9.81, 43.19], [-9.99, 11.68, 41.59], [-7.63, 10.44, 41.03], [-8.53, 12.31, 39.44], [-9.11, 9.82, 36.28], [-10.03, 11.67, 34.69], [-7.61, 10.42, 34.14], [-8.49, 12.27, 32.55], [-1.48, 8.56, 43.19], [-2.35, 10.43, 41.59], [0.0, 9.19, 41.03], [-0.89, 11.06, 39.44], [-1.45, 8.59, 36.26], [-2.38, 10.44, 34.67], [0.04, 9.21, 34.07], [-0.9, 11.08, 32.52], [-3.24, 12.31, 43.19], [-11.16, 6.68, 41.59], [-8.81, 5.44, 41.03], [-9.7, 7.31, 39.44], [-3.24, 12.33, 36.25], [-11.19, 6.69, 34.65], [-8.85, 5.44, 34.09], [-9.69, 7.35, 32.5], [-12.05, 8.56, 43.19], [1.17, 2.94, 41.59], [-10.57, 9.19, 41.03], [2.63, 3.56, 39.44], [-12.06, 8.56, 36.27], [1.2, 2.96, 34.69], [-10.6, 9.17, 34.12], [2.64, 3.56, 32.51], [-6.17, 11.06, 43.19], [-7.05, 12.93, 41.59], [-4.7, 11.69, 41.03], [-5.59, 13.56, 39.44], [-6.16, 11.06, 36.26], [-7.0, 12.95, 34.66], [-4.7, 11.69, 34.05], [-5.6, 13.58, 32.45], [6.16, 7.31, 43.19], [-1.77, 1.69, 41.59], [-13.51, 7.94, 41.03], [-0.3, 2.31, 39.44], [6.15, 7.31, 36.24], [-1.82, 1.68, 34.68], [-13.5, 7.95, 34.09], [-0.34, 2.35, 32.57]], "largest_force_eV_per_A": 0.041}, "notes_on_the_results": {"known_limit": "Against measurements of liquid metals on crystals with a gap, this method's works of separation did worse than predicting no change. They are those of ideal, clean faces, and can be many times the measured ones, above all on diamond, SiC and nitrides. "}, "run_times": ["structure search with the learned potential PET-MAD and D3 (228 atoms): 271 s on 16 vCPUs (Intel Xeon).", "r²SCAN+rVV10 potentials and edges of a bulk crystal in our DFT code (4 atoms): 6 s on 16 vCPUs (AMD EPYC).", "HSE06 band edges of a bulk crystal in our DFT code (4 atoms): 26 s on 16 vCPUs (Intel Xeon).", "r²SCAN+rVV10 relaxation of a slab in our DFT code (228 atoms): 659 s on 60 vCPUs (AMD EPYC).", "r²SCAN+rVV10 single point of a slab in our DFT code (228 atoms): 794 s on 60 vCPUs (Intel Xeon).", "r²SCAN+rVV10 relaxation of a slab in our DFT code, 2 runs (96 to 132 atoms): 44 to 164 s each on 16 vCPUs (AMD EPYC).", "r²SCAN+rVV10 single point of a slab in our DFT code, 2 runs (96 to 132 atoms): 59 to 343 s each on 16 vCPUs (AMD EPYC, Intel Xeon).", "r²SCAN+rVV10 relaxation of a slab in our DFT code, with no result as it stopped with an error, 2 runs: 395 to 441 s each on 16 vCPUs (Intel Xeon)."]}